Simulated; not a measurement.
{"property": "cleavage with guests", "host": "Cu", "host_structure": "fcc", "plane": "(1 1 1)", "guest": "Sn on Cu sites", "coverage": "9.04 per nm², which is 1 in 2 of the plane's own cells", "series": ["The cleavage of fcc Cu on (1 1 1), with guests on Cu sites, 1 in 2 cells", "The cleavage of fcc Cu on (1 1 1), with Sn on Cu sites"], "definition": "The guests lie in an ordered sheet at the cut. The work of separation is the energy to part the crystal at a cut, per unit area, and so is the sum of the two new faces' energies. The rigid one moves the two sides apart with no atom relaxed, and the traction is its slope with the opening. The relaxed work's change for each guest is the guest's energy on the new face less that in the crystal, which is the segregation energy in Rice and Wang's theory of embrittlement. A negative one weakens the crystal. The number of guests is fixed, as in a fast fracture, and every cell is neutral. The relaxed work takes them from their lowest form in the crystal to their lowest on a face, and the rigid one parts the crystal as it has relaxed around them. The rigid values are those of one cut. The cut one layer further along, or one that leaves the guests on the other half, can be weaker. Other defects of the same atoms in the crystal, such as an interstitial guest beside a vacancy, weren't searched, and may be lower. The z axis is the plane's normal, so a slab's upper face is (1 1 1).", "method": "r²SCAN in VASP 6.6.1 (a patched build), on 14 sites that are 14.4 Å thick, in a cell of 2.53 × 4.38 Å, with about 12.5 Å of vacuum once they're apart. The learned potential PET-MAD ranked the plane's cuts, of which r²SCAN's lowest was taken, and searched the clean faces for a reconstruction in this cell. It then relaxed the guest from the faces' outermost Cu sites, and from each sort of Cu site in the crystal, in 22 relaxations. r²SCAN relaxed the lowest forms, and every value and structure here is DFT's. In the crystal the plane's lattice and the cell's lean were held, and its height relaxed on the coarser mesh, so the traction at no opening isn't quite zero. The guest was given no moment of its own in its relaxations. Proposed forms in which a layer peels off, or a whole dense plane of a clean face slides onto other sites, were left out, since in a metastable crystal they begin another phase. The slab's middle, with 2 of its atoms, was held as in the crystal. The rest was relaxed on 72 k-points, and the energy is on 216 k-points, with Methfessel–Paxton smearing of 0.3 eV and, where its faces differ, a dipole correction. A relaxation had that only if the slab has a gap and its two vacuum levels differ by over 1 eV. The closed cell has the same points in the plane, and its cut was opened by lengthening its third vector, with fewer points along that as it opens, which can move the curve's tail by up to 3% of the work. All values are from plane waves to 600 eV and the PAW datasets Cu_GW and Sn_d_GW. Stresses were corrected for the basis's Pulay stress. The clean cells were run without spin. PBEsol, RPBE and r²SCAN+rVV10 repeated the key energies, and the traction at r²SCAN's peak, as single points on its structures, strained to their own lattices, but for r²SCAN+rVV10, which is on r²SCAN's. The other functionals had the starting moments of r²SCAN's magnetic states, and tried no others. Bader's charges are from critic2. Neighbours are listed out to 3.08 Å, or to 1.22 times the nearest one's distance if that is more, and gaps are those on the k-mesh. There is no spin–orbit coupling, zero-point motion or temperature.", "known_errors": "On the cases calculated so far, the main method missed its check against published measurements, most of them taken from abstracts or at second hand: against solutes' measured enthalpies of segregation to elements' surfaces, the sign was right in 63 of 69. The size was off by 85% (0.33 eV) at the median of 30, and typically 1.7 times the measured one, and the order was right in 87% of the pairs whose measurements differ by over 30%. In a few tests, a finer k-mesh, a thicker slab or single points in a second code, our DFT code, moved a guest's change in the relaxed work by about 0.01 eV, or under 1% of its cell's work. A harder search of 9 random cases moved none by over 0.01 eV. Those forms are included, but a face, or a guest on a site, may have a lower one too. The changes in the rigid work and the traction depend far more on the guest's form, and on how it lies to the cut: with N in AlN, two equally low forms give the first as 0.0 and −1.0 eV. ", "doubts": ["Some of these results are doubtful; see the notes after them."], "change_in_the_relaxed_work_eV_per_guest": {"r2SCAN": -1.28, "PBEsol": -1.29, "RPBE": -1.03, "r2SCAN+rVV10": -1.36}, "agreement_on_that_change": "The methods agree on the sign. They span 0.33 eV, or 27% of their mean size.", "change_in_the_relaxed_work_percent": {"r2SCAN": -58.9, "PBEsol": -57.0, "RPBE": -63.8, "r2SCAN+rVV10": -52.7}, "change_in_the_rigid_work_eV_per_guest": {"r2SCAN": -1.25, "PBEsol": -1.25, "RPBE": -1.0, "r2SCAN+rVV10": -1.32}, "change_in_the_peak_traction_percent": {"r2SCAN": -60.4, "PBEsol": -58.1, "RPBE": -60.9, "r2SCAN+rVV10": -57.4}, "agreement_on_the_traction's_change": "The methods agree on the sign. They span 3.5 percentage points, or 6% of their mean size.", "relaxed_work_of_separation_J_per_m2": {"with_guests": {"r2SCAN": 1.292, "PBEsol": 1.415, "RPBE": 0.807, "r2SCAN+rVV10": 1.762}, "clean": {"r2SCAN": 3.14, "PBEsol": 3.29, "RPBE": 2.23, "r2SCAN+rVV10": 3.73}}, "peak_traction_GPa": {"with_guests": {"r2SCAN": 8.81, "PBEsol": 9.88, "RPBE": 6.77, "r2SCAN+rVV10": 10.3}, "clean": {"r2SCAN": 22.2, "PBEsol": 23.6, "RPBE": 17.3, "r2SCAN+rVV10": 24.1}}, "cut": {"bonds_broken_in_the_cell": "6 Cu–Cu of 2.53 Å", "outermost_atoms": "2 Cu on both faces", "gap_between_its_atomic_planes_ang": 2.06}, "perfect_crystal_r2SCAN": {"space_group": "Fm-3m (225)", "conventional_cell_to_which_the_indices_refer": {"a_ang": 3.573}, "atoms": [{"element": "Cu", "neighbours_ang": "12 Cu at 2.527", "bader_charge_e": 0.0}]}, "guest_in_the_crystal_r2SCAN": {"distance_from_the_cut's_middle_ang": 0.69, "neighbours_ang": "2 Sn at 2.527, 4 Cu at 2.715, 2 Cu at 2.753, 1 Cu at 2.865", "bader_charge_e": 0.21, "expansion_along_the_normal_on_the_coarser_mesh_ang": 1.2, "starts_on_the_coarser_mesh": [{"start": "one of the search's", "energy_eV": 0.11, "distance_from_the_cut's_middle_ang": 1.18, "neighbours_ang": "4 Cu at 2.527, 2 Sn at 2.527, 2 Cu at 2.764, 4 Cu at 2.799"}, {"start": "one of the search's", "ended": "as the one given"}], "structure": {"cell_ang": [[2.527, 0.0, 0.0], [0.0, 4.376, 0.0], [-1.263, 0.729, 15.644]], "atoms_ang": ["Cu 1.226 0.627 1.650", "Cu 2.489 1.371 3.686", "Cu 3.752 2.114 5.749", "Cu 5.016 2.866 7.802", "Cu 6.279 3.620 9.842", "Cu 7.542 4.373 11.890", "Cu 2.489 2.807 1.630", "Cu 3.752 3.547 3.693", "Cu 5.016 4.301 5.734", "Cu 6.279 5.052 7.790", "Cu 7.542 5.802 9.850", "Cu 8.806 6.550 11.896", "Cu 10.069 7.345 13.921", "Sn 8.806 5.163 14.915"]}}, "guest_on_a_face_r2SCAN": {"face": "upper", "height_over_the_host's_outermost_atom_ang": 0.83, "neighbours_ang": "2 Sn at 2.527, 2 Cu at 2.653, 2 Cu at 2.665", "bader_charge_e": 0.16, "work_function_eV": {"upper_face": 3.87, "lower_face": 4.86}, "starts_on_the_coarser_mesh": [{"start": "one of the search's", "ended": "as the one given"}], "structure": {"cell_ang": [[2.527, 0.0, 0.0], [0.0, 4.376, 0.0], [0.0, 0.0, 24.9]], "atoms_ang": ["Cu 1.265 0.727 6.288", "Cu 2.528 1.457 8.334", "Cu 3.792 2.191 10.383", "Cu 5.055 2.918 12.439", "Cu 6.318 3.653 14.506", "Cu 7.582 4.391 16.587", "Cu 2.528 2.917 6.292", "Cu 3.792 3.646 8.335", "Cu 5.055 4.377 10.385", "Cu 6.318 5.106 12.439", "Cu 7.582 5.825 14.481", "Cu 8.845 6.547 16.499", "Cu 10.108 7.195 18.531", "Sn 8.845 5.014 19.358"]}}, "clean_slab_r2SCAN": {"work_function_eV": 4.84, "largest_move_from_the_crystal's_sites_ang": 0.03}, "rigid_opening_with_guests_r2SCAN": {"columns": ["opening_ang", "energy_J_per_m2", "traction_GPa"], "rows": ["0 | 0.0 | -0.51", "0.25 | 0.102 | 7.13", "0.45 | 0.265 | 8.73", "0.51 | 0.318 | 8.81", "0.65 | 0.44 | 8.52", "0.9 | 0.64 | 7.29", "1.4 | 0.929 | 4.41", "2.2 | 1.17 | 1.95", "apart | 1.334 | –"]}, "rigid_opening_clean_r2SCAN": {"columns": ["opening_ang", "energy_J_per_m2", "traction_GPa"], "rows": ["0 | 0.0 | -0.06", "0.25 | 0.278 | 18.6", "0.45 | 0.699 | 22.2", "0.65 | 1.139 | 21.2", "0.9 | 1.627 | 17.7", "1.4 | 2.323 | 10.6", "2.2 | 2.87 | 4.18", "apart | 3.151 | –"]}, "notes_on_the_results": {"doubts": ["The guests by themselves part the crystal by 1.2 Å, so the work is only what is left of it. A work under about 0.02 J/m², or a traction under about 0.5 GPa, is within its error of zero."]}, "run_times": ["r²SCAN relaxation of the crystal, in VASP (1 atoms): 227 s on 16 vCPUs (AMD EPYC).", "a search of cuts and their faces on the learned potential PET-MAD (7 atoms): 66 s on 16 vCPUs (Intel Xeon).", "r²SCAN relaxation of a slab, in VASP, 3 runs (7 to 14 atoms): 104 to 363 s each on 16 vCPUs (AMD EPYC).", "r²SCAN relaxation of a slab, from a shake, in VASP, 2 runs (7 to 14 atoms): 236 to 583 s each on 16 vCPUs (AMD EPYC).", "a search of faces in a wider cell on the learned potential PET-MAD (14 atoms): 86 s on 16 vCPUs (Intel Xeon).", "a search of a guest's sites on the learned potential PET-MAD (14 atoms): 92 s on 16 vCPUs (AMD EPYC).", "r²SCAN single point of the closed cell, in VASP, 3 runs (14 atoms): 194 to 1,126 s each on 16 vCPUs (AMD EPYC, Intel Xeon).", "r²SCAN single point of a slab, in VASP, 4 runs (14 atoms): 436 to 1,342 s each on 16 vCPUs (AMD EPYC, Intel Xeon).", "r²SCAN single point of a partly opened cut, in VASP, 13 runs (14 atoms): 543 to 1,783 s each on 16 vCPUs (AMD EPYC, Intel Xeon).", "PBEsol relaxation of the crystal, in VASP (1 atoms): 38 s on 16 vCPUs (AMD EPYC).", "PBEsol single point of the closed cell, in VASP, 2 runs (14 atoms): 347 to 524 s each on 16 vCPUs (AMD EPYC).", "PBEsol single point of a slab, in VASP, 4 runs (14 atoms): 258 to 426 s each on 16 vCPUs (AMD EPYC).", "PBEsol single point of a partly opened cut, in VASP, 2 runs (14 atoms): 470 to 550 s each on 16 vCPUs (AMD EPYC).", "RPBE relaxation of the crystal, in VASP (1 atoms): 43 s on 16 vCPUs (AMD EPYC).", "RPBE single point of the closed cell, in VASP, 2 runs (14 atoms): 484 to 603 s each on 16 vCPUs (Intel Xeon).", "RPBE single point of a slab, in VASP, 4 runs (14 atoms): 332 to 603 s each on 16 vCPUs (AMD EPYC, Intel Xeon).", "RPBE single point of a partly opened cut, in VASP, 2 runs (14 atoms): 465 to 1,122 s each on 16 vCPUs (AMD EPYC).", "r²SCAN+rVV10 single point of the closed cell, in VASP, 2 runs (14 atoms): 697 to 908 s each on 16 vCPUs (AMD EPYC).", "r²SCAN+rVV10 single point of a slab, in VASP, 4 runs (14 atoms): 499 to 815 s each on 16 vCPUs (AMD EPYC).", "r²SCAN+rVV10 single point of a partly opened cut, in VASP, 2 runs (14 atoms): 1,044 to 1,358 s each on 16 vCPUs (AMD EPYC, Intel Xeon).", "r²SCAN relaxation of the crystal with its guest, in VASP, 2 runs (14 atoms): 665 to 828 s each on 16 vCPUs (AMD EPYC, Intel Xeon)."]}